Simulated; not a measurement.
{"formula": "LaIrPdGa2", "space_group": "P4/nmm", "property": "orbital make-up of the electronic states", "method": {"name": "r²SCAN, with Löwdin's projections of the states", "program": "our DFT code", "known_error": "In our tests on 61 crystals, our DFT code and VASP agreed within 0.05 eV on a centre and 1 point on a share nine times in ten, but another choice of orbitals often changes a share by 10 to 60% of itself, and typically moves a centre by 0.1 eV, or by 0.3 for an early metal's d and 0.7 for a metal's p."}, "notes": ["Our DFT code projects the states on free atoms' orbitals, made orthogonal by Löwdin's method, and our own script averages over energy, so counts and shares are approximate.", "A shell's centre is the mean energy of the middle 80% of its filled states, over all its element's atoms, and its marks are the means around their 10% and 90% points. Its count includes its share of the bonds, so a formally empty shell has one too.", "Energies are from the Fermi level, and states are counted down to −12 eV, or −17 for La 5d, Ga 4s and Ga 4p. A shell may have gaps between its marks, so its centre is a mean and needn't be a level. Weight in a distant band can pull a mark far out, and the centre too.", "Densities of states are of both spins, and are converged to about 5%, except beside narrow peaks and in dips. Those at the Fermi level are averaged over about 0.1 eV, so beside a steep edge they take in its tail.", "The rest of the states lies in shells that aren't named, such as most elements' outer s, or in no orbital, as between the atoms. Most metals' empty p shells aren't projected on, so their neighbours' counts and shares take in part of that weight.", "The d shell of La is wide enough to take in part of the neighbours' states, so its weight in the filled states and at the Fermi level can be too high.", "The f shell of La is empty in the free atom, so its count is mixed in from other states, and its weight in the filled states and at the Fermi level depends much on the projection.", "These states are calculated without spin–orbit coupling, which would split Ir 5d."], "values": {"filled_shells": {"La 5d": {"electrons_per_atom": 2.0, "centre_eV": -2.78, "lower_mark_eV": -7.0, "upper_mark_eV": -0.2}, "La 4f": {"electrons_per_atom": 0.2, "centre_eV": -1.91, "lower_mark_eV": -4.6, "upper_mark_eV": -0.2}, "Ir 5d": {"electrons_per_atom": 8.1, "centre_eV": -2.57, "lower_mark_eV": -4.4, "upper_mark_eV": -1.2}, "Pd 4d": {"electrons_per_atom": 9.3, "centre_eV": -3.43, "lower_mark_eV": -4.8, "upper_mark_eV": -2.2}, "Ga 4s": {"electrons_per_atom": 1.2, "centre_eV": -6.83, "lower_mark_eV": -8.5, "upper_mark_eV": -2.2}, "Ga 4p": {"electrons_per_atom": 2.0, "centre_eV": -3.05, "lower_mark_eV": -6.0, "upper_mark_eV": -0.4}}, "states_at_the_fermi_level_per_eV_per_atom": 0.76, "mean_states_per_eV_per_atom_in_ranges_from_the_fermi_level": {"−1.5 to 0 eV": 0.47, "−0.3 to 0 eV": 0.69, "0 to 0.3 eV": 0.7, "0 to 1.5 eV": 0.55}, "shares_at_the_fermi_level_percent": {"Ga 4p": 35, "La 5d": 26, "Ir 5d": 16, "Pd 4d": 9, "Ga 4s": 4, "La 4f": 3, "the rest": 7}, "states_at_the_fermi_level_per_eV_per_atom_of_its_element": {"La 5d": 0.99, "La 4f": 0.12, "Ir 5d": 0.61, "Pd 4d": 0.35, "Ga 4s": 0.068, "Ga 4p": 0.66}}, "structure": {"origin_choice": 2, "cell": {"a": 4.375, "c": 10.075}, "sites": [["La", "2c", 0.25, 0.25, 0.2542], ["Ir", "2c", 0.25, 0.25, 0.6298], ["Pd", "2a", 0.75, 0.25, 0], ["Ga", "2b", 0.75, 0.25, 0.5], ["Ga", "2c", 0.25, 0.25, 0.8743]], "relaxed_in": "r²SCAN", "starting_structure": "a guess, made by putting other elements into another crystal's structure, and relaxing or resizing it with learned potentials"}, "ground_state": {"method": "r²SCAN", "program": "our DFT code", "energy_above_hull_meV_per_atom": 6, "magnetic_order": "none"}, "notes_on_the_results": {"notes": ["Within 1.5 eV of the Fermi level the density of states, per eV and atom and averaged over about 0.1 eV, is highest (0.76) at the Fermi level. It stays above half of that from −0.72 to +1.28 eV. Within 1.5 eV of the Fermi level it is lowest (0.23) at −0.95 eV."]}, "run_times": {"this_property": ["Our DFT code, r²SCAN single point with density of states (10 atoms, 256 k-points, 1,575-point k-mesh for the density of states): 17 s on 16 vCPUs (AMD EPYC)."]}}